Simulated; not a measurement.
{"reaction": "Ru(dmbd)(CO)2 + NH3 → RuH(dmbd)(NH2)(CO)2", "what": "Oxidative addition in the gas: the metal inserts into the N–H bond of NH3.", "abbreviations": {"dmbd": "2,3-dimethylbutadiene, C6H10"}, "about": "One reaction of two uncharged molecules in the gas. The first is a precursor for atomic layer or chemical vapour deposition, a fragment of one or the product of its earlier exchanges, and the other a co-reactant, etchant, by-product or radical that it may meet. Such reactions run where doses overlap, and are only analogues of those on a surface. The reaction was listed by rule, so the same pair may react faster in another way, and its molecules may never have been made. Each is taken as a monomer, though some, such as BH3 and many of Al's, dimerise. Formulas show which atoms are joined, and no multiple bonds.", "method": {"program": "PySCF 2.15.1, in Gaussian basis sets with density fitting. Elements beyond Kr have scalar-relativistic core potentials, and lighter ones no relativity.", "search": "The learned potential OrbMol-v2 searched each molecule's shapes, conformers and spins. It sought the path from random guesses with the bonds half made, and by drawing the free molecules together, and followed each saddle down on both sides. Isomers of one complex are taken to interconvert freely.", "structures": "The lowest few forms of each molecule and the lowest path's saddles were relaxed in ωB97X-D3(BJ), in def2-TZVP with def2-SVP on C and H. So were that path's intermediates, and the reactants' complex and the deepest one where the potential binds them by over 34 kJ/mol, in one whole spin. That functional also gave the harmonic vibrations (by finite differences), the dipoles, the Mayer bond orders and the Hirshfeld charges, whose free atoms are spherical, spin-restricted Hartree–Fock ones. A structure that is marked as repeated is ωB97X-V's instead, as are its vibrations.", "energies": "Single points on those structures in def2-TZVPD, with no counterpoise correction. ωB97M-V is the main method, and each molecule has the spin that is lowest in it. Open shells are unrestricted, and so is a singlet saddle, pair's complex or molecule with a partly filled d shell, where ωB97X-D3(BJ) finds that lower. Those states were tested for stability only in that functional, from which the others start. The d⁰ molecules of Cr, Ru and Os were tested too, unless a doubt says otherwise, but are taken as open shells only where all four functionals prefer that by 8 kJ/mol or more, since exact exchange favours it. Other singlet molecules are restricted and untested. r²SCAN has no exact exchange, and usually puts barriers too low. Spin–orbit coupling is left out, but for the levels of free O, OH and halogen atoms, which are from separate first-order PBE0 runs in our DFT code.", "thermal_terms": "Ideal gases at 1 bar, of rigid rotors with unscaled harmonic vibrations, each in one conformer. The entropy of modes under about 100 cm⁻¹ is damped by Grimme's formula. All the methods share these terms.", "rates": "Transition-state theory from the free reactants over each saddle, with Eckart's tunnelling. That is in series with their meeting, as hard spheres 5 Å across, and with the products' parting, by detailed balance with such a meeting (or for a single product, with its falling apart at kT/h). They're forward rates, in the limit of high pressure, with any complex in a steady state. An error of 10 kJ/mol changes one eightfold at 300 °C. The shared entropies' error can be tenfold too, and isn't in the spread."}, "known_errors": ["Against measurements on small molecules, ωB97M-V missed three of our five marks. Its reaction enthalpies are off by 7 kJ/mol on average (8%) in 27 cases with no transition metal, which passed, and by 20 (24%) in 14 with one, which missed. Its 16 rates of abstraction are off threefold on average, which passed. Its 12 other rates are off twentyfold, and their changes between like cases by 106%, which missed. The worst are its only two of transition metals: Ti(NMe2)4 with NH3 is ten million times too slow, for no known reason, and Fe(CO)4 with H2, which changes spin, 20,000 times too fast. Its 20 activation energies are off by 7 kJ/mol (42%), which missed. In that order CCSD(T), which lacks that Ti case, is off by 6%, 16%, elevenfold, eightfold and 21%. Four more cases have no calculated rate. Nearly all the rates are of silanes and germanes, and none is of Mo, W, Ru, Rh or Ir, nor of an exchange between centres, a silylation, an addition to an oxo or a transfer of O.", "In 47 random cases with a rate, most of them small, a separate search from other random starts gave one over ten times higher in 1 (2%), by 300,000 times, and over ten times lower in 2.", "DFT refines only the potential's lowest saddle for a stage, unless that fails. "], "molecules": {"Ru(dmbd)(CO)2": {"spin": "singlet", "charges_e": ["Ru +0.30"], "dipole_D": 3.22, "symmetry_number": 1}, "NH3": {"spin": "singlet", "reacting_bonds": ["N–H 1.01 Å, order 1.00"], "charges_e": ["N -0.33"], "dipole_D": 1.7, "symmetry_number": 3}, "RuH(dmbd)(NH2)(CO)2": {"repeated": "So it was repeated in ωB97X-V, which gave any structure and vibrations here. ", "spin": "singlet", "reacting_bonds": ["Ru–N 1.95 Å, order 0.88", "Ru–H 1.57 Å, order 0.90"], "charges_e": ["Ru +0.28"], "dipole_D": 3.31, "symmetry_number": 1}}, "the_parted_bond_in_the_product": "N–H 3.06 Å, order 0.02", "reaction_enthalpy_at_298_K_kJ_mol": {"ωB97M-V": 35.1, "PW6B95-D3(BJ)": 45.0, "PBE0-D3(BJ)": 43.3, "r²SCAN-D4": 22.8, "range": "22.2 kJ/mol, 61% of their mean size", "signs": "agree"}, "of_which_zero_point_kJ_mol": 0.7, "reaction_entropy_at_298_K_J_mol_K": -147.1, "ωB97M-V_reaction_free_energy_at_1_bar_kJ_mol": {"100 °C": 90.1, "200 °C": 104.7, "300 °C": 119.1, "400 °C": 133.2}, "paths": [{"whole_spin": "singlet", "tries": 240, "path": "The lowest found. A lower one may exist.", "stages": [{"saddle_between": "the reactants' complex and the product, by descents on the potential, whose saddle is like this one", "imaginary_mode_cm-1": "876i", "enthalpy_over_the_free_reactants_at_298_K_kJ_mol": {"ωB97M-V": 76.9, "PW6B95-D3(BJ)": 86.5, "PBE0-D3(BJ)": 75.2, "r²SCAN-D4": 60.5, "range": "26.0 kJ/mol, 35% of their mean size", "signs": "agree"}, "of_which_zero_point_kJ_mol": -2.3, "entropy_at_298_K_J_mol_K": -161.6, "parting": ["N–H 1.67 Å, order 0.30"], "forming": ["Ru–N 2.15 Å, order 0.63", "Ru–H 1.61 Å, order 0.58"], "charge_on_the_first_reactants_atoms_e": 0.14, "structure_Å": "Ru 0.00 0.00 0.00; C 0.12 -1.11 -1.88; H -0.31 -2.11 -1.98; H 1.16 -1.05 -2.23; C -0.77 -0.01 -2.11; C -2.21 -0.22 -2.48; H -2.40 -1.28 -2.72; H -2.88 0.07 -1.66; H -2.46 0.38 -3.38; C -0.31 1.30 -1.76; C 1.06 1.36 -1.28; H 1.39 2.33 -0.88; H 1.84 0.84 -1.84; C -1.20 2.51 -1.82; H -2.23 2.28 -1.49; H -1.26 2.90 -2.85; H -0.80 3.31 -1.18; C 1.65 -0.69 0.61; O 2.66 -1.12 0.94; C -0.26 1.30 1.38; O -0.40 2.10 2.18; N -1.94 -0.80 0.45; H -0.40 -1.26 0.92; H -2.22 -0.78 1.42; H -2.06 -1.77 0.16"}], "lowest_complexes_found": [{"what": "the reactants' complex", "enthalpy_over_the_free_reactants_at_298_K_kJ_mol": {"ωB97M-V": -102.1, "PW6B95-D3(BJ)": -92.2, "PBE0-D3(BJ)": -100.6, "r²SCAN-D4": -101.2, "range": "9.9 kJ/mol, 10% of their mean size", "signs": "agree"}, "entropy_at_298_K_J_mol_K": -150.9, "parting": ["N–H 1.01 Å, order 0.97"], "forming": ["Ru–N 2.23 Å, order 0.35", "Ru–H 2.73 Å, order 0.00"], "charge_on_the_first_reactants_atoms_e": -0.21}]}], "rates": {"°C": [100, 200, 300, 400], "log10_rate_constant_cm3_per_molecule_and_s": {"ωB97M-V": [-25.4, -23.0, -21.4, -20.2], "PW6B95-D3(BJ)": [-26.7, -24.0, -22.2, -20.9], "PBE0-D3(BJ)": [-25.1, -22.8, -21.2, -20.0], "r²SCAN-D4": [-23.1, -21.2, -19.9, -18.9], "range": [3.6, 2.8, 2.3, 2.0]}, "ωB97M-V_log10_chance_per_collision": [-16.1, -13.8, -12.2, -11.0], "ωB97M-V_limited_at_300_°C_by": "a saddle", "ωB97M-V_tunnelling_factor_at_the_highest_saddle": [1.7, 1.4, 1.2, 1.2]}, "doubts": ["A single product has to lose its energy in collisions, so at a reactor's low pressure the rate can be far lower, or the product may fall apart in another way.", "Some of these results are doubtful; see the notes after them."], "notes_on_the_results": {"doubts": ["In ωB97X-D3(BJ) RuH(dmbd)(NH2)(CO)2 has a singlet form at least 118 kJ/mol lower, in which a new C–N bond has formed, so it may not last."]}, "run_times": ["search over shapes, conformers and spins, with the learned potential OrbMol-v2, 2 runs (4 to 21 atoms): 12 to 119 s each on 4 vCPUs (AMD EPYC).", "ωB97X-D3(BJ) relaxations and vibrations, and single points in four functionals, in PySCF (21 atoms): 2,797 s on 8 vCPUs (AMD EPYC).", "ωB97X-D3(BJ) relaxations and vibrations, and single points in four functionals, in PySCF (4 atoms): 16 s on 4 vCPUs (AMD EPYC).", "search over shapes, conformers and spins, with the learned potential OrbMol-v2 (25 atoms): 159 s on 16 vCPUs (AMD EPYC).", "ωB97X-D3(BJ) relaxations and vibrations, and single points in four functionals, in PySCF (25 atoms): 4,759 s on 16 vCPUs (AMD EPYC).", "search for a reaction's path, with the learned potential OrbMol-v2, 3 runs (25 atoms): 990 to 1,150 s each on 16 vCPUs (AMD EPYC).", "ωB97X-D3(BJ) saddle search and vibrations, and single points in four functionals, in PySCF (25 atoms): 1,923 s on 16 vCPUs (AMD EPYC).", "ωB97X-D3(BJ) relaxation of a complex, its vibrations, and single points in four functionals, in PySCF (25 atoms): 3,133 s on 16 vCPUs (AMD EPYC).", "ωB97X-V relaxations and vibrations, and single points in four functionals, in PySCF (25 atoms): 4,209 s on 32 vCPUs (AMD EPYC)."]}